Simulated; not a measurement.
{"formula": "La3ScP5", "space_group": "P6_3/mcm", "property": "orbital make-up of the electronic states", "method": {"name": "r²SCAN, with Löwdin's projections of the states", "program": "our DFT code", "known_error": "In our tests on 61 crystals, our DFT code and VASP agreed within 0.05 eV on a centre and 1 point on a share nine times in ten, but another choice of orbitals often changes a share by 10 to 60% of itself, and typically moves a centre by 0.1 eV, or by 0.3 for an early metal's d and 0.7 for a metal's p."}, "notes": ["Our DFT code projects the states on free atoms' orbitals, made orthogonal by Löwdin's method, and our own script averages over energy, so counts and shares are approximate.", "A shell's centre is the mean energy of the middle 80% of its filled states, over all its element's atoms, and its marks are the means around their 10% and 90% points. Its count includes its share of the bonds, so a formally empty shell has one too.", "Energies are from the Fermi level, and states are counted down to −12 eV, or −17 for La 5d, Sc 3d and P 3p. A shell may have gaps between its marks, so its centre is a mean and needn't be a level. Weight in a distant band can pull a mark far out, and the centre too.", "Densities of states are of both spins, and are converged to about 5%, except beside narrow peaks and in dips. Those at the Fermi level are averaged over about 0.1 eV, so beside a steep edge they take in its tail.", "The rest of the states lies in shells that aren't named, such as most elements' outer s, or in no orbital, as between the atoms. Most metals' empty p shells aren't projected on, so their neighbours' counts and shares take in part of that weight.", "The d shells of La and Sc are wide enough to take in part of the neighbours' states, so their weight in the filled states and at the Fermi level can be too high.", "The f shell of La is empty in the free atom, so its count is mixed in from other states, and its weight in the filled states and at the Fermi level depends much on the projection."], "values": {"filled_shells": {"La 5d": {"electrons_per_atom": 2.1, "centre_eV": null, "lower_mark_eV": null, "upper_mark_eV": -0.8}, "La 4f": {"electrons_per_atom": 0.2, "centre_eV": -1.31, "lower_mark_eV": -4.7, "upper_mark_eV": -0.3}, "Sc 3d": {"electrons_per_atom": 1.9, "centre_eV": null, "lower_mark_eV": null, "upper_mark_eV": -0.8}, "P 3p": {"electrons_per_atom": 3.7, "centre_eV": -1.98, "lower_mark_eV": -4.0, "upper_mark_eV": -0.6}}, "states_at_the_fermi_level_per_eV_per_atom": 0.27, "mean_states_per_eV_per_atom_in_ranges_from_the_fermi_level": {"−1.5 to 0 eV": 0.74, "−0.3 to 0 eV": 0.36, "0 to 0.3 eV": 0.3, "0 to 1.5 eV": 0.19}, "shares_at_the_fermi_level_percent": {"P 3p": 75, "La 5d": 9, "La 4f": 7, "Sc 3d": 4, "the rest": 5}, "states_at_the_fermi_level_per_eV_per_atom_of_its_element": {"La 5d": 0.075, "La 4f": 0.058, "Sc 3d": 0.099, "P 3p": 0.37}}, "structure": {"cell": {"a": 8.839, "c": 5.909}, "sites": [["La", "6g", 0.3815, 0, 0.25], ["Sc", "2b", 0, 0, 0], ["P", "4d", "1/3", "2/3", 0], ["P", "6g", 0.7513, 0, 0.25]], "relaxed_in": "r²SCAN", "starting_structure": "a guess, made by putting other elements into another crystal's structure, and relaxing or resizing it with learned potentials"}, "ground_state": {"method": "r²SCAN", "program": "our DFT code", "energy_above_hull_meV_per_atom": 167, "magnetic_order": "none"}, "notes_on_the_results": {"notes": ["Part of La 5d lies far down, among the s bands, which pull its lower mark down to −9.4 eV, and can pull its centre too, which comes out at −3.04 eV, so neither is given as a value.", "Part of Sc 3d lies far down, among the s bands, which pull its lower mark down to −7.7 eV, and can pull its centre too, which comes out at −2.34 eV, so neither is given as a value.", "Within 1.5 eV of the Fermi level the density of states, per eV and atom and averaged over about 0.1 eV, is highest (1.16) at −1.05 eV. Within 1.5 eV of the Fermi level it is lowest (0.053) at +1.45 eV."]}, "run_times": {"this_property": ["Our DFT code, r²SCAN single point with density of states (18 atoms, 150 k-points, 891-point k-mesh for the density of states): 29 s on 16 vCPUs (AMD EPYC)."]}}